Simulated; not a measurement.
{"series": "Local modes of Al_Zn–Na_Zn(0) across hosts", "what_changes": "the host", "about": "These values are gathered from the members' own records, and the series may have further members that aren't given here. A pair of members is compared in the methods that have both. The methods disagree on it if two put it in opposite orders, each by more than any stated margin, and it's otherwise too close to tell if one is within that margin. Signs are counted likewise. A percentage is null where the mean size is within the margin. Agreement between methods doesn't show that they're right.", "quantities": [{"quantity": "the harmonic wavenumber of the highest local vibrational mode of the defect's light atoms and their neighbours, in cm⁻¹", "methods_and_checks": ["Plane-wave PAW DFT in VASP, by finite displacements, in cells of 64 to 224 sites. Each method relaxes the defect itself, on one fixed lattice. A mode counts as local only outside the host's phonon bands, so a defect with none may still vibrate faster than one whose mode lies in a gap between them. Another method's value is for the mode that is highest in r²SCAN, though it may not be that method's own highest. It's r²SCAN's value times their ratio, which may be from a smaller cell or fewer k-points. A small v is a vacancy. For modes of heavier atoms, r²SCAN passed a check against 45 measured lines in semiconductors, with none in an oxide. It found no mode for one. Its harmonic values of the rest were 2.0% off on average and 9% at worst, and its changes between defects in one host were 8% off, with the right sign in 269 of the 270 that were over 3%. HSE06 was about 2% off, and PBEsol and RPBE 3 to 4% too low."], "members": [{"member": "wurtzite ZnO", "note": "In r²SCAN it lies 31% above the host's phonon bands. The light atom with the largest share is Al (36%), which is nearest to O at 1.75 Å and O at 1.79 Å.", "r²SCAN": 765.0, "HSE06": 769.0, "PBEsol": 739.0, "RPBE": 764.0}, {"member": "zinc-blende ZnS", "note": "In r²SCAN it lies 34% above the host's phonon bands. The light atom with the largest share is Al (59%), which is nearest to S at 2.22 Å and S at 2.27 Å.", "r²SCAN": 469.0, "HSE06": 476.0, "PBEsol": 454.0, "RPBE": 470.0}], "agreement": {"margin": 10.0, "all methods": {"on_each_member's_sign": {"agree": 2, "disagree": 0}, "on_each_pair's_order": {"agree": 1, "disagree": 0}}, "HSE06 against r²SCAN": {"on_each_member's_sign": {"agree": 2, "disagree": 0}, "on_each_pair's_order": {"agree": 1, "disagree": 0}, "mean_difference": 5.5, "mean_absolute_difference_as_percent_of_the_mean_size": 0.9, "mean_absolute_difference_in_changes_between_members_as_percent_of_their_mean_size": 1.0}, "PBEsol against r²SCAN": {"on_each_member's_sign": {"agree": 2, "disagree": 0}, "on_each_pair's_order": {"agree": 1, "disagree": 0}, "mean_difference": -20.5, "mean_absolute_difference_as_percent_of_the_mean_size": 3.3, "mean_absolute_difference_in_changes_between_members_as_percent_of_their_mean_size": 3.7}, "RPBE against r²SCAN": {"on_each_member's_sign": {"agree": 2, "disagree": 0}, "on_each_pair's_order": {"agree": 1, "disagree": 0}, "mean_difference": 0.0, "mean_absolute_difference_as_percent_of_the_mean_size": 0.2, "mean_absolute_difference_in_changes_between_members_as_percent_of_their_mean_size": 0.7}}}]}